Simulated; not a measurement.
{"property": "nucleation of a metal on a surface: a small cluster, flat against heaped", "metal": "Cu", "atoms": 4, "substrate": "hydroxylated monoclinic HfO₂(-111), with 2.3 terminal OH and 2.3 bridging OH per nm²", "series": ["Cu clusters on hydroxylated monoclinic HfO₂(-111), with 2.3 terminal OH and 2.3 bridging OH per nm², by the number of atoms", "Clusters of 4 atoms on hydroxylated monoclinic HfO₂(-111), with 2.3 terminal OH and 2.3 bridging OH per nm², by the metal", "Clusters of 4 Cu atoms, by the substrate"], "slab": "The slab was cut from the bulk crystal, with 3 trilayers, of which the lowest is held. Water was split on it, at places that were sought with the learned potential PET-MAD and ranked in r²SCAN+rVV10. Its back has the same ending, which is held too. Its cell has 126 atoms. A terminal OH can lean over to bridge two Hf at almost no change of energy, so an adsorbate can move it. On the like face of ZrO₂ every OH is bridging.", "method": "Plane-wave PAW DFT, with a dipole correction, a 2×2 k-mesh and 0.03 eV of Gaussian smearing, from which the energies are extrapolated to none. r²SCAN+rVV10 (cutoff 570 eV) chose the structures. PBEsol (510 eV) and rev-vdW-DF2 (510 eV) relaxed those again wherever they give a value, with no wider search. All are on r²SCAN+rVV10's lattice. HSE06+D3(BJ) (510 eV) gives single points on r²SCAN+rVV10's structures. In the DFT code each final energy had a search for lower electronic states with collinear spins, which doesn't try every magnetic order. There is no spin–orbit, zero-point or thermal term, and no vibrations were calculated. The free atom is in each method's lowest state, which needn't be the real atom's.", "search": "The learned potentials PET-MAD-S v1.6.0 and PET-OMat-S v1.0.0 (with D3) and a third one relaxed 562 random, grown and altered starts, some of them as deep as the lone adatom, and any that split or came within 4.3 Å of its periodic image was dropped. r²SCAN+rVV10 at 450 eV on a 1×1 k-mesh shifted off Γ began to relax 28 of their low structures, and went on with 8, of which 3 had the full settings. A potential also chose some of the relaxations' steps, but every structure here ends on DFT's own forces (at most 0.06 eV/Å, or 0.08 in the other relaxed methods). The lone adatom was relaxed from a structure that another search had found.", "definitions": "A cluster is heaped if an atom sits on top of others, or stands over 1.2 Å above one and clearly further from the slab, so an upright one counts. Any other is called flat, and can be tilted, puckered or even three-dimensional. Either may be a saddle. One under which a bond of the slab has parted counts apart, as reacted. Reactions, alloying and defects weren't searched for. But for their difference, the energies are of the lower of flat and heaped, and a positive binding is a gain.", "known_errors": "This method missed our own marks against measurements. In r²SCAN+rVV10, dimers' binding on metals had a median error of 47% (0.09 eV; always guessing the measured median gives 34%), too strong in 6 of 14, with the right sign in 10 of 11 changes over 0.1 eV. Lone atoms' binding, nearly all on metals, had a median error of 26% (0.53 eV; always guessing the measured median gives 15%), too strong in 21 of 26, with the right sign in 48 of 62 changes over 0.1 eV. Whether the flat cluster of six is the lower gave the observed wetting in 50 of 59 pairs, and wrongly said 'wets' in 9 and 'does not wet' in 0, while guessing that metals alone are wetted gets 50. No nitride, silica or passivated face was among these. A search of twice the effort from another seed, on 25 random pairs of this sort, ended over 0.1 eV lower for 8 of 129 structures and as much higher for 1 (by at most 1.2 eV, or 11% of that one's binding against free atoms). It found 6 forms that the first hadn't, and missed 3. With a denser mesh (and a metal one layer thicker) or a wider sheet, the binding per atom of 12 clusters of four against free atoms moved by at most 0.09 eV (2%). Heaped less flat moved by at most 0.11 eV (10% of its mean size), but for one case whose new search missed the lowest heap, by 2.0 eV.", "doubts": ["Some of these results are doubtful; see the notes after them."], "energies_eV": {"heaped less flat, for the whole cluster (positive if flat is lower)": {"r²SCAN+rVV10": 1.0, "PBEsol": 0.8, "rev-vdW-DF2": 0.72, "HSE06+D3(BJ)": 0.77}, "binding per atom, against lone adatoms": {"r²SCAN+rVV10": 1.22, "PBEsol": 1.29, "rev-vdW-DF2": 1.25, "HSE06+D3(BJ)": 1.17}, "binding of the last atom, against a lone adatom": {"r²SCAN+rVV10": 2.04, "PBEsol": 2.22, "rev-vdW-DF2": 2.14}, "energy per atom over the bulk metal": {"r²SCAN+rVV10": 1.38, "PBEsol": 1.42, "rev-vdW-DF2": 1.24}, "binding per atom, against free atoms": {"r²SCAN+rVV10": 2.76, "PBEsol": 2.65, "rev-vdW-DF2": 2.36, "HSE06+D3(BJ)": 2.31}, "binding against two clusters, of 2 and 2 atoms": {"r²SCAN+rVV10": 1.01, "PBEsol": 1.07, "rev-vdW-DF2": 0.83, "HSE06+D3(BJ)": 0.86}}, "agreement_on_the_sign": {"heaped less flat, for the whole cluster (positive if flat is lower)": "all 4 methods agree", "binding per atom, against lone adatoms": "all 4 methods agree"}, "structures_in_r²SCAN+rVV10": {"surface_cell_ang": [[11.87, 0.0], [-4.94, 11.03]], "flat": {"shape": "planar", "raised_atoms": 0, "distances_between_neighbours_ang": [2.3, 2.31, 2.35, 2.46], "each_atom's_nearest_in_the_slab_ang": ["O 1.99", "O 1.94", "O 1.96", "O 2.27"], "heights_over_the_clean_slab's_highest_atom_but_H_ang": [0.68, 0.69, 0.65, 0.81], "largest_move_of_a_slab_atom_but_H_ang": 1.14, "bader_charge_e": 0.22, "atoms'_Hirshfeld_moments_muB": [0.0, 0.0, 0.0, 0.0], "moment_of_the_cell_muB": 0.0, "highest_filled_and_lowest_empty_level_on_the_mesh_from_the_vacuum_eV": [-4.27, -2.12], "binding_within_the_cluster_lifted_off_and_frozen_eV": 6.19, "binding_of_that_frozen_cluster_to_the_slab_eV": 4.84, "distance_to_its_periodic_image_ang": 8.6, "atoms_from_its_middle_ang": ["Cu -0.37 1.99 -0.03", "Cu 1.70 0.97 -0.02", "Cu -1.17 -2.51 -0.06", "Cu -0.17 -0.45 0.10"], "nearest_slab_atoms_ang": ["O 3.50 0.54 -0.62", "O -2.63 -3.73 -0.53", "O -1.92 3.12 -0.58", "O -0.75 -0.22 -2.07", "O 0.09 3.39 -2.14", "H 4.15 0.14 -0.04", "H -3.47 -3.67 -0.08", "H -2.68 3.27 -0.01", "O -0.56 -4.11 -2.11", "Hf 0.33 -2.06 -2.26", "H 2.30 3.59 -0.76", "Hf 0.51 1.34 -2.60", "H -2.98 1.34 -0.90", "O 1.66 -0.50 -2.56", "O 2.51 1.91 -2.72", "Hf -2.61 -3.64 -2.61", "H 2.08 -3.16 -0.42", "Hf 3.62 0.07 -2.68"]}, "heaped": {"shape": "planar", "raised_atoms": 1, "distances_between_neighbours_ang": [2.18, 2.31, 2.38, 2.4, 2.58], "each_atom's_nearest_in_the_slab_ang": ["H 3.49", "H 2.92, Hf 2.98, O 3.11, H 3.14, O 3.30", "O 1.97", "O 1.88"], "heights_over_the_clean_slab's_highest_atom_but_H_ang": [2.35, 1.34, 0.83, 0.28], "largest_move_of_a_slab_atom_but_H_ang": 0.42, "bader_charge_e": 0.14, "atoms'_Hirshfeld_moments_muB": [0.0, 0.0, 0.0, 0.0], "moment_of_the_cell_muB": 0.0, "highest_filled_and_lowest_empty_level_on_the_mesh_from_the_vacuum_eV": [-4.33, -2.72], "binding_within_the_cluster_lifted_off_and_frozen_eV": 6.62, "binding_of_that_frozen_cluster_to_the_slab_eV": 3.41, "distance_to_its_periodic_image_ang": 7.9, "atoms_from_its_middle_ang": ["Cu 0.23 -0.16 1.14", "Cu -0.66 2.05 0.14", "Cu 0.87 -1.90 -0.37", "Cu -0.44 0.01 -0.92"], "nearest_slab_atoms_ang": ["O -1.08 0.22 -2.68", "O 2.11 -3.25 -1.09", "H -2.81 0.19 -0.54", "H 2.94 -3.31 -0.60", "O 1.61 1.38 -1.88", "O 1.34 -1.21 -3.09", "Hf -0.69 -1.85 -3.08", "Hf -0.17 2.24 -2.79", "O -3.48 0.08 -1.22", "H 2.09 2.09 -1.38", "O 0.46 -3.62 -3.12", "O -1.26 4.11 -2.36"]}}, "states_in_HSE06+D3(BJ)": {"flat": {"moment_of_the_cell_muB": 0.0, "highest_filled_and_lowest_empty_level_on_the_mesh_from_the_vacuum_eV": [-4.52, -1.69]}, "heaped": {"moment_of_the_cell_muB": 0.0, "highest_filled_and_lowest_empty_level_on_the_mesh_from_the_vacuum_eV": [-4.49, -2.32]}, "clean slab": {"band_edges_from_the_vacuum_on_a_2x2_mesh_through_Gamma_eV": [-7.74, -1.76]}, "D3's_part_of_heaped_less_flat_which_can_jump_with_coordination_eV": 0.17}, "lone_adatom": {"binding_against_the_free_atom_eV": {"r²SCAN+rVV10": 1.54, "PBEsol": 1.36, "rev-vdW-DF2": 1.11, "HSE06+D3(BJ)": 1.14}, "in_r²SCAN+rVV10": {"each_atom's_nearest_in_the_slab_ang": ["O 2.01, O 2.09"], "heights_over_the_clean_slab's_highest_atom_but_H_ang": [0.41], "largest_move_of_a_slab_atom_but_H_ang": 0.27, "bader_charge_e": 0.15, "atoms'_Hirshfeld_moments_muB": [0.5], "moment_of_the_cell_muB": 1.0, "highest_filled_and_lowest_empty_level_on_the_mesh_from_the_vacuum_eV": [-4.3, -2.93]}}, "free_atom's_unpaired_electrons": {"r²SCAN+rVV10": 1.0, "PBEsol": 1.0, "rev-vdW-DF2": 1.0, "HSE06+D3(BJ)": 1.0}, "bulk_metal_cohesive_energy_eV": {"r²SCAN+rVV10": 4.14, "PBEsol": 4.08, "rev-vdW-DF2": 3.6}, "clean_slab_in_r²SCAN+rVV10": {"band_edges_from_the_vacuum_on_a_2x2_mesh_through_Gamma_eV": [-7.01, -2.15]}, "other_runs": "Those of the lone adatom, the clean slab and the other references are in this pair's record of two atoms, and each smaller cluster's in its own.", "notes_on_the_results": {"doubts": ["The lone adatom is only metastable. A separate search found one that stretches or opens a bond of the surface, and is more strongly bound by 0.25 eV in r²SCAN+rVV10 (14% of its binding)."]}, "run_times": ["relaxations with a learned potential, and not DFT, 5 runs (130 atoms): 1 to 24 s each on one shared H100.", "search for a cluster's structures on the learned potential PET-MAD-S v1.6.0 (130 atoms): 671 s on 8 vCPUs (AMD EPYC).", "search for a cluster's structures on the learned potential PET-OMat-S v1.0.0 (130 atoms): 785 s on 8 vCPUs (AMD EPYC).", "r²SCAN+rVV10 points of a first look at a cluster, in the DFT code, 8 runs (130 atoms): 262 to 476 s each on 8 vCPUs (AMD EPYC, Intel Xeon).", "r²SCAN+rVV10 points of a first look at a cluster (first steps chosen on PET-MAD-S v1.6.0, corrected to them), in the DFT code, 6 runs (130 atoms): 287 to 630 s each on 8 vCPUs (AMD EPYC, Intel Xeon).", "r²SCAN+rVV10 points of a first look at a cluster (first steps chosen on PET-OMat-S v1.0.0, corrected to them), in the DFT code, 4 runs (130 atoms): 262 to 733 s each on 8 vCPUs (AMD EPYC, Intel Xeon).", "r²SCAN+rVV10 points that relax a cluster, in the DFT code, 2 runs (130 atoms): 122 to 129 s each on 8 vCPUs (AMD EPYC).", "r²SCAN+rVV10 points that relax a cluster (first steps chosen on PET-OMat-S v1.0.0, corrected to them), in the DFT code, 2 runs (130 atoms): 121 to 786 s each on 8 vCPUs (AMD EPYC).", "r²SCAN+rVV10 points that relax a cluster (first steps chosen on PET-MAD-S v1.6.0, corrected to them), in the DFT code, 3 runs (130 atoms): 154 to 840 s each on 8 vCPUs (AMD EPYC, Intel Xeon).", "r²SCAN+rVV10 points that relax a cluster, with the search for lower states, in the DFT code, 2 runs (130 atoms): 817 to 1,035 s each on 16 vCPUs (AMD EPYC, Intel Xeon).", "r²SCAN+rVV10 points that relax a cluster, with the search for lower states (first steps chosen on PET-OMat-S v1.0.0, corrected to them), in the DFT code (130 atoms): 1,379 s on 16 vCPUs (Intel Xeon).", "search for a cluster's structures at the lone adatom's depth, on the learned potential PET-MAD-S v1.6.0 (130 atoms): 241 s on 16 vCPUs (Intel Xeon).", "search for a cluster's structures at the lone adatom's depth, on the learned potential PET-OMat-S v1.0.0 (130 atoms): 153 s on 16 vCPUs (Intel Xeon).", "r²SCAN+rVV10 points of a first look at a cluster (first steps chosen on PET-MAD-S v1.6.0, corrected to them), in the DFT code, 5 runs (130 atoms): 25 to 31 s each on one H100.", "r²SCAN+rVV10 points of a first look at a cluster (first steps chosen on PET-OMat-S v1.0.0, corrected to them), in the DFT code, 5 runs (130 atoms): 21 to 31 s each on one H100.", "r²SCAN+rVV10 points that relax a cluster (first steps chosen on PET-OMat-S v1.0.0, corrected to them), in the DFT code (130 atoms): 22 s on one H100.", "PBEsol points that relax a cluster, with the search for lower states (first steps chosen on PET-OMat-S v1.0.0, corrected to them), in the DFT code (130 atoms): 329 s on 16 vCPUs (AMD EPYC).", "rev-vdW-DF2 points that relax a cluster, with the search for lower states (first steps chosen on PET-OMat-S v1.0.0, corrected to them), in the DFT code (130 atoms): 399 s on 16 vCPUs (Intel Xeon).", "HSE06+D3(BJ) single point, with no result as it ran out of memory, 2 runs: 1,919 to 2,815 s each on 32 vCPUs (AMD EPYC).", "HSE06+D3(BJ) single point of a cluster on its slab, with the search for lower states, in the DFT code, 2 runs (130 atoms): 3,337 to 4,035 s each on 60 vCPUs (AMD EPYC).", "r²SCAN+rVV10 single points of a cluster lifted off its slab, with the search for lower states, in the DFT code, 2 runs (4 atoms): 57 to 200 s each on 8 vCPUs (AMD EPYC, Intel Xeon).", "PBEsol points that relax a cluster, with the search for lower states, in the DFT code (130 atoms): 435 s on 16 vCPUs (Intel Xeon).", "rev-vdW-DF2 points that relax a cluster, with the search for lower states, in the DFT code (130 atoms): 406 s on 16 vCPUs (AMD EPYC)."]}